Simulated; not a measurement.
{"property": "how strain changes a point defect's energies", "host": "polar Hf0.5Zr0.5O2 with its cations ordered", "formula": "HfZrO4", "defect": "C on a site of O paired with Y on a site of Hf", "symbol": "C_O–Y_Hf", "method": "Plane-wave PAW DFT, in a supercell of 144 sites with one k-point away from Γ, Gaussian smearing of 0.01 eV and no symmetry, at 0 K and without vibrations, dispersion or spin–orbit coupling. Each charge starts from its own lowest site, structure and spin, which a search of many sites, rebonded shapes and random moves had found in r²SCAN and HSE06, without strain and with an older build. HSE06 relaxed the atoms to 0.005 eV/Å without strain, and to 0.01 at each strain of the series. DD-r²SCAN and r²SCAN each moved the atoms again, without strain. Each method has its own lattice and elastic constants, and its cutoff's middle is 510 eV in HSE06, 570 eV in DD-r²SCAN and 570 eV in r²SCAN. DD-r²SCAN is a dielectric-dependent global hybrid on r²SCAN, whose 20.5% of exact exchange is the inverse of r²SCAN's optical permittivity. Each relaxed cell was searched for lower electronic states, with an open shell's net spin held. A strained one starts from the unstrained structure and magnetic order, so another form may come lower under strain. Dipoles come from the stress less the perfect supercell's, averaged over the defect's own symmetry. Charged formation energies have Kumagai and Oba's correction, with r²SCAN's static permittivity and its slope in the strain. Their dipoles take the band edge's own slope, in place of the program's estimated offset.", "known_error": "Against measurements, and as a share of their mean size, HSE06 missed the volumes of 12 dopants in Si, Ge, GaAs and diamond by 20% on average, the pressure shifts of 16 levels in Si, Ge, GaAs and InP by 19%, and the traceless dipoles of 6 defects in Si and diamond by 26%, with every clear sign right. Most of those levels' shifts are largely the band's own. No other host was checked, and so no oxide or nitride.", "definitions": "Strain and stress are positive in tension. The conventional cell's a lies along x and its b in the plane of x and y, and tensors are listed as xx, yy, zz, yz, xz and xy. The elastic dipole is minus the formation energy's slope in the strain, with the atoms' chemical potentials fixed. The relaxation volume is that energy's slope in the pressure, where 1 Å³ is 6.24 meV/GPa. It's the crystal's change of volume at a fixed number of sites. An atom's listed neighbours are only its nearest, and may leave out bonds that are over about a tenth longer. A charged defect's values depend on where its electrons go, and have the Fermi level tied to the valence band's top unless they name the conduction band. Where a strain splits either edge, dipoles and slopes take its mean, while the series takes the highest valence state and the lowest conduction one. Under biaxial strain the crystal is a film on the named plane with a free face, and under uniaxial stress a bar along the named direction with free sides, both by linear elasticity. The values hold only for the printed form and its copies under the host's symmetry. Any form on an unlike site or along an unlike bond wasn't strained, though it can lie close in energy and have slopes of the other sign.", "notes": ["At the charge -2: In the search this pair lay above its separated parts at every Fermi level, so it isn't bound, and would last only while they can't move.", "By the search it can also take the charge -3, +3 and +5, at which it wasn't strained.", "All the methods share a supercell and k-point that needn't have the host's symmetry. Where an unpaired electron has nearly equal orbitals to choose from, that can pick one or turn the dipole."], "host_crystal": {"space_group": "Pc", "a_b_c_Å": {"HSE06": [5.256, 5.046, 5.072], "DD-r²SCAN": [5.242, 5.034, 5.059], "r²SCAN": [5.265, 5.051, 5.078]}, "β_in_HSE06_degrees": 90.2, "volume_per_atom_Å3": {"HSE06": 11.21, "DD-r²SCAN": 11.13, "r²SCAN": 11.25}, "bulk_modulus_GPa": {"HSE06": 215, "DD-r²SCAN": 227, "r²SCAN": 214}, "elastic_constants_in_HSE06_GPa": {"C11": 370, "C12": 141, "C13": 105, "C22": 415, "C23": 132, "C25": 3, "C33": 406, "C35": 3, "C44": 95, "C46": -2, "C55": 88, "C66": 130}, "band_gap_eV": {"HSE06": 5.63, "DD-r²SCAN": 6.36, "r²SCAN": 4.47}, "gap_under_pressure_meV_per_GPa": {"HSE06": 10.9, "DD-r²SCAN": 13.5, "r²SCAN": 13.0}, "dipole_to_add_per_unit_charge_for_the_conduction_band_in_HSE06_eV": [-0.3, 3.6, 4.3, 0.0, 0.6, 0.0]}, "states": [{"charge": 1, "net_spin_μB": 0, "structure_in_HSE06": {"point_group_within_0.1_Å": "1", "in_words": "One Y has 6 O at 2.15 to 2.31 Å, and lies on a site of Hf, which in the perfect crystal has 7 neighbours at a mean 2.15 Å. One C lies between the sites, with 2 O at 1.48 Å and 2 Zr at 2.11 to 2.24 Å. A site of O, which in the perfect crystal has 3 neighbours at a mean 2.10 Å, is empty, with 1 Y at 2.17 Å, 1 Zr at 2.20 Å and 1 Zr at 2.43 Å from its middle. The host's other largest moves are O by 0.51 Å, Zr by 0.41 Å and O by 0.35 Å.", "nearest_atoms_Å": ["Y -0.67 -0.82 -1.49", "C 0.76 0.64 1.13", "O 1.10 0.34 2.54", "O 2.07 0.87 0.50", "Zr 1.80 -1.18 1.03", "O -1.50 1.00 -2.27", "Zr -0.99 2.03 1.12", "O -2.03 -1.87 -0.13", "O 1.18 0.24 -2.21", "O -2.23 -1.86 -2.77", "O 0.53 -2.25 -2.79", "O 0.62 -2.26 -0.22"]}, "Bader_charges_and_volumes_in_HSE06": "Y +2.26 e and 12.1 Å³; C -0.03 e and 10.5 Å³; the perfect host's Hf +2.78 e and 9.7 Å³; the perfect host's O -1.38 e and 11.9 Å³; the perfect host's Zr +2.74 e and 9.8 Å³", "elastic_dipole_eV": {"HSE06": [11.0, 22.1, 13.6, 0.2, 3.7, -2.5], "DD-r²SCAN": [11.5, 22.9, 14.0, 0.1, 3.8, -3.0], "r²SCAN": [11.3, 22.2, 13.8, 0.1, 3.6, -2.7]}, "relaxation_volume_Å3": {"HSE06": 11.1, "DD-r²SCAN": 11.0, "r²SCAN": 11.4}, "relaxation_volume_with_the_Fermi_level_at_the_conduction_band_Å3": {"HSE06": 12.9, "DD-r²SCAN": 13.2, "r²SCAN": 13.5}, "slopes_of_the_formation_energy": {"meV_per_%_of_biaxial_strain": {"(0 0 1)": {"HSE06": -251, "DD-r²SCAN": -260, "r²SCAN": -252}}, "meV_per_%_of_strain_under_uniaxial_stress": {"[1 0 0]": {"HSE06": -25, "DD-r²SCAN": -22, "r²SCAN": -24}}}}, {"charge": -1, "net_spin_μB": 0, "structure_in_HSE06": {"point_group_within_0.1_Å": "1", "in_words": "One Y has 6 O at 2.22 to 2.36 Å and 1 C at 2.44 Å, and lies 0.20 Å from a site of Hf, which in the perfect crystal has 7 neighbours at a mean 2.15 Å. One C has 1 O at 1.56 Å, 1 Zr at 2.11 Å, 1 Hf at 2.12 Å and 1 Zr at 2.31 Å, and lies 0.62 Å from a site of O, which in the perfect crystal has 4 neighbours at a mean 2.19 Å. The host's other largest moves are O by 0.40 Å.", "nearest_atoms_Å": ["C -0.72 -0.73 0.65", "Y 0.72 0.75 -0.65", "O -1.27 -2.13 1.08", "Zr 0.72 -1.60 1.91", "Hf -1.88 -1.50 -0.95", "O -0.09 2.59 -1.58", "O 1.40 1.82 1.23", "Zr -2.14 0.73 1.74", "O 1.93 -0.61 -2.06", "O 2.20 -0.55 0.59", "O -0.81 -0.20 -2.13", "O 2.57 1.89 -1.56"]}, "Bader_charges_and_volumes_in_HSE06": "Y +2.24 e and 11.8 Å³; C -1.06 e and 12.1 Å³", "elastic_dipole_eV": {"HSE06": [11.3, 9.6, 21.3, 2.0, 5.5, -1.3], "DD-r²SCAN": [12.7, 10.5, 22.5, 2.1, 5.6, -1.4], "r²SCAN": [11.9, 9.9, 21.5, 2.0, 5.4, -1.5]}, "relaxation_volume_Å3": {"HSE06": 10.5, "DD-r²SCAN": 10.9, "r²SCAN": 10.9}, "relaxation_volume_with_the_Fermi_level_at_the_conduction_band_Å3": {"HSE06": 8.8, "DD-r²SCAN": 8.7, "r²SCAN": 8.9}, "slopes_of_the_formation_energy": {"meV_per_%_of_biaxial_strain": {"(0 0 1)": {"HSE06": -84, "DD-r²SCAN": -97, "r²SCAN": -89}}, "meV_per_%_of_strain_under_uniaxial_stress": {"[1 0 0]": {"HSE06": -51, "DD-r²SCAN": -57, "r²SCAN": -54}}}}, {"charge": -2, "net_spin_μB": 1, "structure_in_HSE06": {"point_group_within_0.04_Å": "1", "in_words": "One Y has 6 O at 2.17 to 2.37 Å and 1 C at 2.36 Å, and lies on a site of Hf, which in the perfect crystal has 7 neighbours at a mean 2.15 Å. One C has 1 Hf at 2.14 Å, 2 Zr at 2.17 to 2.19 Å, 1 Y at 2.36 Å and 1 O at 2.55 Å, and lies 0.15 Å from a site of O, which in the perfect crystal has 4 neighbours at a mean 2.19 Å. The largest moments, in μB, are 0.55 on C and 0.10 on Y.", "nearest_atoms_Å": ["C 0.63 -0.75 0.65", "Y -0.64 0.74 -0.65", "Hf 2.02 -1.60 -0.74", "O -1.55 2.52 -1.49", "Zr -0.99 -1.62 1.84", "Zr 1.67 0.73 1.85", "O -2.14 -0.30 0.61", "O -0.03 1.83 1.24", "O 1.18 1.82 -1.53", "O 0.52 -0.69 -2.04", "O -2.25 -0.34 -2.01", "O 0.43 -0.66 3.19"]}, "Bader_charges_and_volumes_in_HSE06": "Y +2.22 e and 11.5 Å³; C -1.53 e and 14.1 Å³", "elastic_dipole_eV": {"HSE06": [12.9, 22.3, 20.4, -1.7, -1.4, -0.2], "DD-r²SCAN": [14.5, 23.7, 21.8, -1.8, -1.6, -0.4], "r²SCAN": [13.4, 22.3, 20.7, -1.8, -1.5, -0.3]}, "relaxation_volume_Å3": {"HSE06": 13.5, "DD-r²SCAN": 13.9, "r²SCAN": 13.9}, "relaxation_volume_with_the_Fermi_level_at_the_conduction_band_Å3": {"HSE06": 10.0, "DD-r²SCAN": 9.6, "r²SCAN": 9.7}, "slopes_of_the_formation_energy": {"meV_per_%_of_biaxial_strain": {"(0 0 1)": {"HSE06": -233, "DD-r²SCAN": -251, "r²SCAN": -232}}, "meV_per_%_of_strain_under_uniaxial_stress": {"[1 0 0]": {"HSE06": -31, "DD-r²SCAN": -35, "r²SCAN": -31}}}}], "levels": [{"transition": "(+1/-1)", "notes": ["These charges' lowest forms are different centres, on unlike sites, along unlike axes or with their parts exchanged. So this level and its shifts hold only if the defect can move from one to the other."], "above_the_valence_band_eV": {"HSE06": 3.29, "DD-r²SCAN": 3.59, "r²SCAN": 2.39}, "growth_of_its_distance_from_the_valence_band_meV_per_GPa": {"HSE06": -2, "DD-r²SCAN": 0, "r²SCAN": -2}, "growth_of_its_distance_from_the_conduction_band_meV_per_GPa": {"HSE06": 13, "DD-r²SCAN": 14, "r²SCAN": 15}}, {"transition": "(-1/-2)", "notes": ["These charges' lowest forms are different centres, on unlike sites, along unlike axes or with their parts exchanged. So this level and its shifts hold only if the defect can move from one to the other."], "above_the_valence_band_eV": {"HSE06": 3.47, "DD-r²SCAN": 3.7, "r²SCAN": 2.56}, "growth_of_its_distance_from_the_valence_band_meV_per_GPa": {"HSE06": 18, "DD-r²SCAN": 19, "r²SCAN": 18}, "growth_of_its_distance_from_the_conduction_band_meV_per_GPa": {"HSE06": -8, "DD-r²SCAN": -6, "r²SCAN": -5}}], "agreement_of_the_methods": "Each of the defect's volumes and slopes has 3 methods. Of the 15 that aren't close to zero, they agree on every sign, and their range is a median 5% of the largest size. They agree on the order of the charges' volumes.", "series_in_HSE06": {"hydrostatic_pressure": {"volume_change_%": [-1.5, 0.0, 1.5], "pressure_GPa": [3.38, 0.0, -3.06], "band_gap_eV": [5.668, 5.627, 5.598], "charge_+1": {"change_in_formation_energy_meV": [223, 0, -222], "the_same_at_the_conduction_band_meV": [264, 0, -251], "mean_distance_from_Y_to_its_6_nearest_O_Å": [2.23, 2.242, 2.253], "mean_distance_from_C_to_its_2_nearest_O_Å": [1.48, 1.481, 1.482]}, "charge_-1": {"change_in_formation_energy_meV": [219, 0, -205], "mean_distance_from_Y_to_its_6_nearest_O_Å": [2.288, 2.301, 2.314], "mean_distance_from_C_to_its_1_nearest_O_Å": [1.552, 1.556, 1.559]}, "charge_-2": {"change_in_formation_energy_meV": [283, 0, -264], "mean_distance_from_Y_to_its_6_nearest_O_Å": [2.258, 2.271, 2.284], "mean_distance_from_C_to_its_1_nearest_Hf_Å": [2.127, 2.139, 2.149]}, "(+1/-1)_between_different_centres_above_the_valence_band_eV": [3.287, 3.289, 3.297], "(-1/-2)_between_different_centres_above_the_valence_band_eV": [3.532, 3.467, 3.408]}, "biaxial_strain_on_(0 0 1)": {"strain_%": [-2.0, -1.0, 0.0, 1.0, 2.0], "stress_GPa": [-10.21, -4.89, 0.0, 4.36, 8.01], "volume_change_per_unit_strain": 1.42, "band_gap_eV": [5.648, 5.638, 5.627, 5.625, 5.643], "rise_of_the_valence_top_beyond_its_mean_slope_meV": [0, -1, 0, -4, -19], "charge_+1": {"change_in_formation_energy_meV": [487, 246, 0, -252, -504], "the_same_at_the_conduction_band_meV": [508, 258, 0, -254, -488], "mean_distance_from_Y_to_its_6_nearest_O_Å": [2.216, 2.229, 2.242, 2.255, 2.268], "mean_distance_from_C_to_its_2_nearest_O_Å": [1.478, 1.48, 1.481, 1.482, 1.482]}, "charge_-1": {"change_in_formation_energy_meV": [165, 85, 0, -79, -139], "mean_distance_from_Y_to_its_6_nearest_O_Å": [2.281, 2.29, 2.301, 2.312, 2.325], "mean_distance_from_C_to_its_1_nearest_O_Å": [1.541, 1.55, 1.556, 1.56, 1.559]}, "charge_-2": {"change_in_formation_energy_meV": [436, 229, 0, -236, -455], "mean_distance_from_Y_to_its_6_nearest_O_Å": [2.247, 2.259, 2.271, 2.284, 2.297], "mean_distance_from_C_to_its_1_nearest_Hf_Å": [2.126, 2.133, 2.139, 2.145, 2.151]}, "(+1/-1)_between_different_centres_above_the_valence_band_eV": [3.128, 3.208, 3.289, 3.375, 3.471], "(-1/-2)_between_different_centres_above_the_valence_band_eV": [3.738, 3.611, 3.467, 3.311, 3.151], "notes": ["At +1% and +2%, the two levels of the charge -1 are in reverse order, so these forms give it no stable range there, though another of its centres might."]}, "uniaxial_stress_along_[1 0 0]": {"strain_%": [-1.0, 0.0, 1.0], "stress_GPa": [-3.24, 0.0, 2.98], "volume_change_per_unit_strain": 0.55, "band_gap_eV": [5.607, 5.627, 5.648], "charge_+1": {"change_in_formation_energy_meV": [24, 0, -24], "the_same_at_the_conduction_band_meV": [5, 0, -3], "mean_distance_from_Y_to_its_6_nearest_O_Å": [2.239, 2.242, 2.244], "mean_distance_from_C_to_its_2_nearest_O_Å": [1.481, 1.481, 1.481]}, "charge_-1": {"change_in_formation_energy_meV": [53, 0, -49], "mean_distance_from_Y_to_its_6_nearest_O_Å": [2.297, 2.301, 2.304], "mean_distance_from_C_to_its_1_nearest_O_Å": [1.554, 1.556, 1.558]}, "charge_-2": {"change_in_formation_energy_meV": [31, 0, -31], "mean_distance_from_Y_to_its_6_nearest_O_Å": [2.265, 2.271, 2.276], "mean_distance_from_C_to_its_1_nearest_Hf_Å": [2.136, 2.139, 2.141]}, "(+1/-1)_between_different_centres_above_the_valence_band_eV": [3.303, 3.289, 3.277], "(-1/-2)_between_different_centres_above_the_valence_band_eV": [3.444, 3.467, 3.485]}}, "run_times": ["HSE06 relaxation and search for lower states of the perfect supercell, in the DFT code (144 atoms): 38 s on one H100.", "HSE06 relaxation and search for lower states, in the DFT code, 3 runs (144 atoms): 38 to 46 s each on one H100.", "HSE06 relaxations and searches for lower states under strain of the perfect supercell, in the DFT code, 2 runs (144 atoms): 71 to 140 s each on one H200.", "HSE06 relaxations and searches for lower states under strain of the perfect supercell, in the DFT code (144 atoms): 72 s on one H100.", "HSE06 relaxations and searches for lower states under strain, in the DFT code, 3 runs (144 atoms): 274 to 298 s each on one H100.", "DD-r²SCAN relaxation and search for lower states of the perfect supercell, in the DFT code (144 atoms): 51 s on one H100.", "DD-r²SCAN relaxation and search for lower states, in the DFT code, 3 runs (144 atoms): 52 to 62 s each on one H100.", "r²SCAN relaxation and search for lower states of the perfect supercell, in the DFT code (144 atoms): 185 s on 8 vCPUs (AMD EPYC).", "r²SCAN relaxation and search for lower states, in the DFT code, 3 runs (144 atoms): 344 to 472 s each on 8 vCPUs (AMD EPYC 9755)."]}